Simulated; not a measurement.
{"material": "P6₃mc MoN(10-10) on Fm-3m MgO(100)", "family": "metals on semiconductors and insulators", "design": {"substrate": "MgO", "film": "MoN", "fit": 1}, "method": "One abrupt interface between two stoichiometric slabs in vacuum, at 0 K, with the film strained to the substrate. Indices are on the axes of each space group's standard setting. Each crystal was relaxed beforehand in r²SCAN+rVV10 in VASP. The learned potential PET-MAD ranked its faces and endings, and with D3 chose the arrangement, and but for magnetic metals and some other magnets set the film's thinning and inner displacements and each slab's far face, which DFT holds as they are. r²SCAN+rVV10 in our DFT code (PAW, 480 eV, dipole correction) relaxed up to 6 Å on each side of the interface, and the same atoms of each slab alone, for up to three pairs of endings. The values are those of the pair with the highest work of separation less the cost of its two cuts, which is the potential's less what the bare slabs gain in DFT. Band edges are those of the unstrained bulk crystals in HSE06, plus any spin–orbit shift from r²SCAN in VASP, lined up by the atoms' potentials in each slab's middle, and followed to the interface along any field there.", "check_against_measurements": {"summary": "The barriers were compared with published measurements on 249 pairs, whatever face was measured and with a pair's two barriers related by its measured gap, and were 0.45 eV off for electrons and 0.53 for holes (root mean square), with the largest misses on wide gaps. Their differences between two substrates under one metal beat predicting none, though for electrons only narrowly without the gaps of over 5 eV, but those between two metals on one substrate didn't: they were 0.44 eV off against 0.38, though 70% of those measured at 0.2 eV or more had the right sign. The works were compared with those of 62 pairs, mostly from liquid drops on ceramics or glass and then raised by 28% (the median by which the solid metals' calculated surface energies exceed their liquids' measured surface tensions), and were 0.76 J/m² too high on average, most of all on nitrides, SiC and diamond, and their differences were worse than predicting none (1.04 against 0.54 J/m²). The dipole is unchecked. Where two metals' barriers were calculated to differ by 0.65 eV or more, the measured difference was typically a third of that, so a ranking of metals is the calculation's, and may not hold in real contacts. The 25 electron barriers that were calculated at 0.6 eV or less, with 1.5 eV or more for holes, were 0.5 eV too low on average. About a fifth of the library was added after this comparison: most of its magnets, ordered alloys and semimetals, every crystal of over 24 atoms, and those with Pr, Nd or a noble gas. Eleven electron barriers with those metals, seven of them Cr's, were then 0.77 eV off, or 0.43 without Cr on BN, which was 2.2 eV too low. Three more were stopped unfinished.", "properties": {"electron barrier": {"bar": "missed, with an error in a change of substrate of 0.63 eV, against a bar of 0.40 and 1.31 for predicting no change", "least_change_taken_as_resolved": "0.65 eV"}, "hole barrier": {"bar": "missed, with an error in a change of substrate of 0.80 eV, against a bar of 0.40 and 1.71 for predicting no change", "least_change_taken_as_resolved": "0.8 eV"}}, "failed": {"a barrier's change between two metals on one substrate": "an error of 0.44 eV, against a bar of 0.40 and 0.38 for predicting no change", "work of separation": "an error in a change of 1.04 J/m², against a bar of 0.45 and 0.54 for predicting no change"}}, "known_limit": "Against measurements of liquid metals on crystals with a gap, this method's works of separation did worse than predicting no change. They are those of ideal, clean faces, and can be many times the measured ones, above all on diamond, SiC and nitrides. Our DFT code often warns that a k-mesh, which is shifted off Γ, lacks the crystal's symmetry. For 107 bulk crystals with that warning, the HSE06 gaps were within 0.1 eV of VASP's. Its effect on the slabs is untested.", "warnings": ["Nothing tests how far the two crystals would react in time, or whether this interface could be grown. Other faces, endings or oxygen contents can give very different values."], "substrate": {"formula": "MgO", "space_group": "Fm-3m", "lattice_lengths_A": [4.185, 4.185, 4.185], "face": "(100)", "cells_in_the_ending": 1, "outer_planes_before_relaxing": "MgO, MgO at 2.1 Å", "on_the_relaxed_bare_face": "each element's outermost atom lies at a depth of 0.0 Å for O and 0.0 Å for Mg", "hse06_gap_eV": 6.69, "r2scan_rvv10_gap_without_spin_orbit_coupling_eV": 5.78, "spin_orbit_coupling_included": false, "bare_ionisation_energy_eV": 6.3, "bare_electron_affinity_eV": -0.39}, "film": {"formula": "MoN", "space_group": "P6_3mc", "lattice_lengths_A": [5.733, 5.733, 5.637], "face": "(10-10)", "cells_in_the_ending": 1, "outer_planes_before_relaxing": "N₂, Mo₄ at 0.8 Å, N₂ at 1.7 Å, N₂ at 2.5 Å", "on_the_relaxed_bare_face": "each element's outermost atom lies at a depth of 0.0 Å for N and 0.7 Å for Mo", "note": "The lattice lengths are the unstrained crystal's, and the bare levels the strained film's.", "bare_work_function_eV": 4.19}, "fit": "1 cell of MoN(10-10) on 4 of MgO(100), with [1-210] along [011], in 35.0 Å² and 120 atoms; the film is strained by +5.0% and +3.2% in the plane and −2.8% along its normal", "values": {"electron_barrier_eV": 2.08, "hole_barrier_eV": 4.62, "work_of_separation_J_per_m2": 1.77, "shortest_distance_across_A": 1.98, "interface_dipole_eV": 2.51}, "standard_errors": {"electron_barrier_eV": 0.02, "hole_barrier_eV": 0.02, "interface_dipole_eV": 0.03}, "definitions": {"electron_barrier_eV": "The substrate's conduction edge less the Fermi level.", "hole_barrier_eV": "The Fermi level less the substrate's valence edge.", "work_of_separation_J_per_m2": "The energy to part the interface into two relaxed slabs, with the film still strained.", "shortest_distance_across_A": "The shortest distance between an atom of the substrate and one of the film.", "interface_dipole_eV": "How far joining raises the film's levels against the substrate's, from where a common vacuum level puts them.", "standard_errors": "Rough allowances for tied endings, a field in a slab, charge in r²SCAN's bands or a semimetal's gap on the k-mesh. They aren't statistical, and leave out the method's own error."}, "search": ["the learned potential PET-MAD, with D3's dispersion, relaxed 32 placings of 2 pairs of endings, and has a work of separation of 1.84 J/m² for this one", "MgO ends, before relaxing and in one cell of its face, in MgO, MgO at 2.1 Å", "MoN ends, before relaxing and in one cell of its face, in N₂, Mo₄ at 0.8 Å, N₂ at 1.7 Å, N₂ at 2.5 Å"], "other_endings": ["in the same DFT with MoN ending in another arrangement of the same planes, which ranks 0.02 J/m² behind: electron barrier 2.12 eV, hole barrier 4.58 eV, dipole +2.46 eV and work of separation 1.77 J/m², with a bare work function of 4.18 eV for MoN and N–Mg nearest across (its joined cell's furthest atom, of N, moved 0.34 Å)", "another pair of endings ties with the first, in this ranking or in the potential's alone, so its values could have come first"], "bonding": "shortest distance across 1.98 Å (N–Mg, the film's atom first); contacts within 1.17 times their covalent radii and 0.7 Å of both atoms' shortest: N–Mg 5.7 per nm² at 1.98 Å, Mo–O 11.4 per nm² at 2.53–2.55 Å", "structure": {"cell_A": [[5.918, 0.0, 0.0], [0.0, 5.918, 0.0], [0.0, 0.0, 46.08]], "symbols": "Mg O Mg O Mg O Mg O Mg O Mg O Mg O Mg O Mg O Mg O Mg O Mg O Mg O Mg O Mg O Mg O Mg O Mg O Mg O Mg O Mg O Mg O Mg O Mg O Mg O Mg O Mg O Mg O Mg O Mg O Mg O Mg O Mg O Mg O Mg O Mg O N N Mo Mo Mo Mo N N N N Mo Mo Mo Mo N N N N Mo Mo Mo Mo N N N N Mo Mo Mo Mo N N N N Mo Mo Mo Mo N N N N Mo Mo Mo Mo N N", "substrate_atoms": 72, "positions_from_the_learned_potential_A": [[5.92, 5.92, 7.14], [1.48, 1.48, 7.13], [1.48, 1.48, 9.23], [5.92, 5.92, 9.25], [2.96, 2.96, 11.33], [1.48, 1.48, 11.34], [1.48, 1.48, 13.43], [0.0, 2.96, 13.43], [0.0, 0.0, 15.52], [1.48, 1.48, 15.52], [1.48, 1.48, 17.61], [2.96, 0.0, 17.61], [0.0, 0.0, 19.71], [1.48, 1.48, 19.7], [1.48, 1.49, 21.8], [0.0, 0.0, 21.8], [0.0, 0.0, 23.86], [1.49, 1.53, 23.89], [5.92, 2.96, 7.14], [1.48, 4.44, 7.13], [1.48, 4.44, 9.23], [5.92, 2.96, 9.25], [2.96, 5.92, 11.33], [1.48, 4.44, 11.34], [1.48, 4.44, 13.43], [0.0, 5.92, 13.43], [0.0, 2.96, 15.52], [1.48, 4.44, 15.52], [1.48, 4.44, 17.61], [2.96, 2.96, 17.61], [0.0, 2.96, 19.7], [1.48, 4.44, 19.7], [1.48, 4.42, 21.8], [0.0, 2.96, 21.78], [0.0, 2.95, 23.92], [1.47, 4.38, 23.9], [2.96, 5.92, 7.14], [4.44, 1.48, 7.13], [4.44, 1.48, 9.23], [2.96, 5.92, 9.25], [5.92, 2.96, 11.33], [4.44, 1.48, 11.34], [4.44, 1.48, 13.43], [2.96, 2.96, 13.43], [2.96, 0.0, 15.52], [4.44, 1.48, 15.52], [4.44, 1.48, 17.61], [5.92, 0.0, 17.61], [2.96, 5.92, 19.71], [4.44, 1.48, 19.7], [4.44, 1.49, 21.8], [2.96, 5.92, 21.8], [2.96, 5.92, 23.86], [4.43, 1.54, 23.9], [2.96, 2.96, 7.14], [4.44, 4.44, 7.13], [4.44, 4.44, 9.23], [2.96, 2.96, 9.25], [5.92, 5.92, 11.33], [4.44, 4.44, 11.34], [4.44, 4.44, 13.43], [2.96, 5.92, 13.43], [2.96, 2.96, 15.52], [4.44, 4.44, 15.52], [4.44, 4.44, 17.61], [5.92, 2.96, 17.61], [2.96, 2.96, 19.7], [4.44, 4.44, 19.7], [4.44, 4.42, 21.8], [2.96, 2.96, 21.78], [2.96, 2.97, 23.92], [4.45, 4.39, 23.89], [4.48, 2.88, 38.95], [1.52, 3.04, 38.95], [0.14, 1.62, 38.24], [2.9, 1.61, 38.23], [3.1, 4.3, 38.24], [5.86, 4.31, 38.23], [4.47, 0.04, 37.81], [1.51, 5.88, 37.82], [0.03, 2.92, 36.7], [2.98, 2.99, 36.7], [4.52, 4.49, 36.03], [1.43, 4.44, 35.93], [1.56, 1.42, 36.03], [4.41, 1.47, 35.94], [0.03, 0.04, 35.2], [2.99, 5.88, 35.21], [1.49, 2.86, 34.34], [4.46, 3.06, 34.34], [3.13, 1.47, 33.56], [5.79, 1.48, 33.54], [0.17, 4.43, 33.54], [2.83, 4.44, 33.56], [1.51, 0.12, 32.77], [4.45, 5.81, 32.77], [2.97, 2.95, 31.92], [0.01, 2.95, 31.9], [1.53, 4.44, 31.24], [4.4, 4.43, 31.03], [4.42, 1.47, 31.24], [1.52, 1.48, 31.03], [2.97, 0.0, 30.34], [0.02, 5.9, 30.35], [4.46, 2.87, 29.47], [1.51, 3.05, 29.47], [0.14, 1.5, 28.72], [2.88, 1.51, 28.7], [3.1, 4.41, 28.7], [5.84, 4.4, 28.71], [4.46, 0.08, 28.02], [1.5, 5.83, 28.02], [0.02, 2.9, 26.83], [2.98, 3.01, 26.85], [4.53, 4.54, 26.46], [1.4, 4.55, 26.4], [1.56, 1.37, 26.46], [4.37, 1.36, 26.4], [0.01, 0.09, 25.83], [2.97, 5.83, 25.84]], "relaxed_positions_A": [[5.92, 5.92, 7.14], [1.48, 1.48, 7.13], [1.48, 1.48, 9.23], [5.92, 5.92, 9.25], [2.96, 2.96, 11.33], [1.48, 1.48, 11.34], [1.48, 1.48, 13.43], [0.0, 2.96, 13.43], [0.0, 0.0, 15.52], [1.48, 1.48, 15.52], [1.48, 1.48, 17.61], [2.96, 0.0, 17.61], [0.0, 0.0, 19.71], [1.48, 1.48, 19.71], [1.48, 1.49, 21.82], [0.0, 0.0, 21.82], [0.0, 0.0, 23.88], [1.49, 1.54, 23.94], [5.92, 2.96, 7.14], [1.48, 4.44, 7.13], [1.48, 4.44, 9.23], [5.92, 2.96, 9.25], [2.96, 5.92, 11.33], [1.48, 4.44, 11.34], [1.48, 4.44, 13.43], [0.0, 5.92, 13.43], [0.0, 2.96, 15.52], [1.48, 4.44, 15.52], [1.48, 4.44, 17.61], [2.96, 2.96, 17.61], [0.0, 2.96, 19.71], [1.48, 4.44, 19.71], [1.48, 4.42, 21.82], [0.0, 2.96, 21.8], [0.0, 2.95, 23.92], [1.47, 4.38, 23.94], [2.96, 5.92, 7.14], [4.44, 1.48, 7.13], [4.44, 1.48, 9.23], [2.96, 5.92, 9.25], [5.92, 2.96, 11.33], [4.44, 1.48, 11.34], [4.44, 1.48, 13.43], [2.96, 2.96, 13.43], [2.96, 0.0, 15.52], [4.44, 1.48, 15.52], [4.44, 1.48, 17.61], [5.92, 0.0, 17.61], [2.96, 5.92, 19.71], [4.44, 1.48, 19.71], [4.44, 1.49, 21.82], [2.96, 5.92, 21.82], [2.96, 5.92, 23.89], [4.43, 1.54, 23.94], [2.96, 2.96, 7.14], [4.44, 4.44, 7.13], [4.44, 4.44, 9.23], [2.96, 2.96, 9.25], [5.92, 5.92, 11.33], [4.44, 4.44, 11.34], [4.44, 4.44, 13.43], [2.96, 5.92, 13.43], [2.96, 2.96, 15.52], [4.44, 4.44, 15.52], [4.44, 4.44, 17.61], [5.92, 2.96, 17.61], [2.96, 2.96, 19.71], [4.44, 4.44, 19.71], [4.44, 4.42, 21.82], [2.96, 2.96, 21.8], [2.96, 2.97, 23.92], [4.45, 4.38, 23.94], [4.45, 2.88, 38.97], [1.49, 3.03, 38.97], [0.11, 1.62, 38.26], [2.88, 1.6, 38.25], [3.08, 4.3, 38.26], [5.84, 4.31, 38.25], [4.45, 0.04, 37.83], [1.49, 5.88, 37.84], [0.0, 2.92, 36.72], [2.96, 2.99, 36.72], [4.5, 4.49, 36.04], [1.41, 4.43, 35.95], [1.54, 1.41, 36.05], [4.38, 1.46, 35.96], [0.0, 0.03, 35.22], [2.96, 5.87, 35.23], [1.47, 2.86, 34.36], [4.43, 3.06, 34.36], [3.11, 1.47, 33.58], [5.76, 1.48, 33.56], [0.14, 4.43, 33.56], [2.8, 4.44, 33.57], [1.48, 0.12, 32.79], [4.42, 5.81, 32.79], [2.94, 2.95, 31.94], [-0.01, 2.95, 31.92], [1.5, 4.44, 31.26], [4.38, 4.43, 31.05], [4.39, 1.47, 31.26], [1.49, 1.48, 31.05], [2.96, 0.0, 30.34], [-0.0, 5.9, 30.36], [4.45, 2.89, 29.49], [1.5, 3.03, 29.49], [0.06, 1.49, 28.69], [2.95, 1.49, 28.69], [3.03, 4.41, 28.68], [5.9, 4.41, 28.69], [4.46, 0.03, 28.03], [1.5, 5.89, 28.03], [0.01, 2.92, 26.8], [2.96, 2.99, 26.77], [4.49, 4.55, 26.47], [1.43, 4.55, 26.46], [1.53, 1.37, 26.48], [4.39, 1.36, 26.46], [0.01, 0.05, 25.86], [2.97, 5.87, 25.86]], "largest_force_eV_per_A": 0.079}, "run_times": ["structure search with the learned potential PET-MAD and D3 (120 atoms): 342 s on 16 vCPUs (AMD EPYC).", "r²SCAN+rVV10 potentials and edges of a bulk crystal in our DFT code (2 atoms): 6 s on 16 vCPUs (Intel Xeon).", "HSE06 band edges of a bulk crystal in our DFT code (2 atoms): 4 s on 16 vCPUs (AMD EPYC).", "r²SCAN+rVV10 relaxation of a slab in our DFT code, 5 runs (48 to 120 atoms): 53 to 631 s each on 16 vCPUs (AMD EPYC).", "r²SCAN+rVV10 single point of a slab in our DFT code, 5 runs (48 to 120 atoms): 25 to 277 s each on 16 vCPUs (AMD EPYC, Intel Xeon)."]}